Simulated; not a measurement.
{"formula": "GeTa2O6", "space_group": "Cc", "property": "pair of antisites", "of": {"defect": "Ge and Ta on each other's sites", "charge": 0}, "method": {"name": "r²SCAN supercell, relaxed in a fixed cell", "program": "dft", "known_error": "It wasn't checked against measurement; in our tests larger cells changed it by up to 0.52 eV, and may change it by more where the two atoms aren't neighbours or leave their sites."}, "notes": ["Two nearby atoms of unlike elements, from among Ge and Ta, were exchanged in a supercell of 72 atoms that repeats every 10.4 Å, and all atoms were relaxed in the fixed cell.", "Only the neutral defect was calculated, though in a crystal with a gap a charged one may cost less.", "An element's sites are numbered in the order in which the structure lists them.", "The values leave out spin–orbit coupling.", "The remaining notes are on the crystal's structure and ground state.", "The gap in r²SCAN is typically 20 to 30% too narrow, by our tests."], "values": {"energy_to_exchange_two_nearby_atoms_eV": 3.84}, "structure": {"cell": {"a": 16.9, "b": 4.856, "c": 5.547, "beta": 90.03}, "sites": [["Ge", "4a", 0, 0.1912, 0], ["Ta", "4a", 0.1637, 0.2474, 0.3718], ["Ta", "4a", 0.3268, 0.2544, 0.0341], ["O", "4a", 0.0618, 0.0775, 0.2991], ["O", "4a", 0.1348, 0.4578, 0.6354], ["O", "4a", 0.2103, 0.0627, 0.0495], ["O", "4a", 0.2738, 0.436, 0.3448], ["O", "4a", 0.3502, 0.044, 0.7607], ["O", "4a", 0.4235, 0.4244, 0.0804]], "relaxed_in": "r²SCAN", "starting_structure": "a guess, made by putting other elements into another crystal's structure, and relaxing or resizing it with learned potentials"}, "ground_state": {"method": "r²SCAN", "program": "dft", "energy_above_hull_meV_per_atom": 18, "magnetic_order": "none"}, "notes_on_the_results": {"notes": ["The cheapest pair is Ge–Ta2 (3.91 Å), whose exchange takes 3.84 eV.", "The mean distance to the atoms that were nearest to each site goes from 1.98 to 2.04 Å with Ta on Ge's site (3 O, which end at 1.84 to 2.32 Å) and from 1.93 to 2.35 Å with Ge on Ta2's site (4 O, which end at 1.84 to 3.06 Å). Those atoms are each site's nearest before the swap, and needn't be so afterwards. The distances that shorten by 0.4 Å or more, to under 3.6 Å, are 1 O–Ta from 2.72 to 1.87 Å, 1 O–Ta from 3.33 to 1.92 Å, 1 Ge–O from 2.72 to 2.04 Å, 1 Ge–Ta from 3.91 to 3.48 Å, 1 Ge–O from 3.33 to 2.92 Å, 1 O–O from 3.71 to 2.95 Å and 2 more, which may include new bonds. One O atom moves by 1.5 Å.", "The crystal's gap in r²SCAN is 2.66 eV, and the swap leaves 2.0 electrons in it, about 0.6 eV above the valence band.", "A learned potential (PET-OMat) gave DFT its first guesses, and found no other low minimum by pushing the atoms around this pair, leaving aside any in which it goes back. Also relaxed: Ge–Ta1 (3.46 Å), 0.06 eV higher; Ge–Ta2 (3.62 Å), 0.84 eV higher; Ge–Ta1 (3.56 Å), 0.90 eV higher; Ge–Ta1 (3.95 Å), 1.17 eV higher; Ge–Ta2 (4.01 Å), 1.18 eV higher."]}, "run_times": {"this_property": ["The learned potential PET-OMat, relaxations of a supercell with an antisite pair (72 atoms, 6 defect positions): 91 s on 16 vCPUs (AMD EPYC).", "r²SCAN relaxation in a fixed cell, 14 runs (72 atoms, 8 k-points): from 36 s (7 steps) to 2.4 min (spin-polarised, 11 steps) on 16 vCPUs (AMD EPYC), summing to 17 min.", "r²SCAN single point, 15 runs (72 atoms): from 27 s to 48 s (both of those: 8 k-points, spin-polarised) on 16 vCPUs (AMD EPYC), summing to 10 min.", "r²SCAN single point, 2 runs (18 atoms): 12 s (32 k-points) and 29 s (108 k-points) on 4 vCPUs (AMD EPYC).", "Together these used 7.8 vCPU-hours.", "Its runs, timed or not, include those on the perfect crystal."]}}